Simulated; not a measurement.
{"series": "Diffusion of Mn along grain boundaries of Co (fcc)", "what_changes": "the boundary", "about": "These values are gathered from the members' own records, and the series may have further members that aren't given here. A pair of members is compared in the methods that have both. The methods disagree on it if two put it in opposite orders, each by more than any stated margin, and it's otherwise too close to tell if one is within that margin. Signs are counted likewise. A percentage is null where the mean size is within the margin. Agreement between methods doesn't show that they're right.", "quantities": [{"quantity": "activation energy in the easiest direction, in eV", "methods_and_checks": ["Each activation energy counts from the lowest state in its own cell, so a boundary that binds the mover can have a higher one than the crystal and still carry more. H, B, C, N and O were made to travel only as interstitials. This sort missed its lab check, of activation energies in metals. Differences between guests in one metal were off by 0.41 eV, or 148% of their measured size. Differences between metals' self-diffusion were off by 0.50 eV, or 54% of their measured size. Most guests' measurements are of the triple product, which includes segregation, and were compared with the route's top over the guest in the perfect crystal. The median of three of our higher-energy boundaries stood for a polycrystal. Each was taken in its easiest direction, though a real polycrystal needs the harder ones too."], "members": [{"member": "Σ3 (111)[1-10] symmetric tilt boundary"}, {"member": "Σ11 (113)[1-10] symmetric tilt boundary"}]}, {"quantity": "segregation energy of the lowest state, in eV (negative where it's bound)", "methods_and_checks": ["Each activation energy counts from the lowest state in its own cell, so a boundary that binds the mover can have a higher one than the crystal and still carry more. H, B, C, N and O were made to travel only as interstitials. This sort missed its lab check, of activation energies in metals. Differences between guests in one metal were off by 0.41 eV, or 148% of their measured size. Differences between metals' self-diffusion were off by 0.50 eV, or 54% of their measured size. Most guests' measurements are of the triple product, which includes segregation, and were compared with the route's top over the guest in the perfect crystal. The median of three of our higher-energy boundaries stood for a polycrystal. Each was taken in its easiest direction, though a real polycrystal needs the harder ones too."], "members": [{"member": "Σ3 (111)[1-10] symmetric tilt boundary"}, {"member": "Σ11 (113)[1-10] symmetric tilt boundary"}]}, {"quantity": "activation energy in the easiest direction less the perfect crystal's, in eV", "methods_and_checks": ["Each activation energy counts from the lowest state in its own cell, so a boundary that binds the mover can have a higher one than the crystal and still carry more. H, B, C, N and O were made to travel only as interstitials. This sort missed its lab check, of activation energies in metals. Differences between guests in one metal were off by 0.41 eV, or 148% of their measured size. Differences between metals' self-diffusion were off by 0.50 eV, or 54% of their measured size. Most guests' measurements are of the triple product, which includes segregation, and were compared with the route's top over the guest in the perfect crystal. The median of three of our higher-energy boundaries stood for a polycrystal. Each was taken in its easiest direction, though a real polycrystal needs the harder ones too."], "members": [{"member": "Σ3 (111)[1-10] symmetric tilt boundary"}, {"member": "Σ11 (113)[1-10] symmetric tilt boundary"}]}, {"quantity": "activation energy of that mover's dilute flux in the easiest direction less the perfect crystal's, in eV (with the segregation energy counted)", "methods_and_checks": ["Each activation energy counts from the lowest state in its own cell, so a boundary that binds the mover can have a higher one than the crystal and still carry more. H, B, C, N and O were made to travel only as interstitials. This sort missed its lab check, of activation energies in metals. Differences between guests in one metal were off by 0.41 eV, or 148% of their measured size. Differences between metals' self-diffusion were off by 0.50 eV, or 54% of their measured size. Most guests' measurements are of the triple product, which includes segregation, and were compared with the route's top over the guest in the perfect crystal. The median of three of our higher-energy boundaries stood for a polycrystal. Each was taken in its easiest direction, though a real polycrystal needs the harder ones too."], "members": [{"member": "Σ3 (111)[1-10] symmetric tilt boundary"}, {"member": "Σ11 (113)[1-10] symmetric tilt boundary"}]}]}